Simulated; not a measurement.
{"property": "segregation of a dopant, solute or vacancy to a planar fault", "host": "SiC", "host_structure": "4H", "fault": "single Shockley stacking fault (3,1) on (0 0 0 1)", "guest": "Bi on a site of Si, at a charge of +1", "series": ["Guests on sites of Si at the single Shockley stacking fault (3,1) on (0 0 0 1) in 4H-SiC"], "definition": "A segregation energy is that of the cell with the guest at a site, less that with it at the reference, 14.2 Å from the fault's middle. A negative one means that the fault binds the guest. The fault's numbers are Zhdanov's, counted towards the Si face. The cell has a uniform background of opposite charge, and no free carriers. The record is for this charge alone, which needn't be the stable one. The fault is polar: in r²SCAN an electron's potential energy steps by −0.009 eV across it, as the height rises towards the cation face. So a positive guest lies 0.009 eV higher anywhere above the fault, until free carriers screen the step. Its energies are shifted to count from the crystal on the other side, with the repeated cell's own field taken out. Every method takes r²SCAN's step, so they agree more than they otherwise would. The perfect crystal has two unlike sites, and the reference is the lower, which is hexagonal. Far from the fault the cubic one lies 0.087 eV higher in r²SCAN, and that much of such a site's energy isn't the fault's doing.", "method": "r²SCAN in VASP 6.6.1, with plane waves and PAW, in a fixed periodic cell of 288 sites, in which the faults lie 30 Å apart and the guest 10.7 Å from its images. The learned potential PET-MAD, which knows no charge, relaxed 24 starts, with the guest or its neighbours pushed off each site. r²SCAN relaxed every atom, from each ideal site, shaken and without symmetry. It took the PAW files C, Si and Bi_d, and our own optimiser moved the atoms. Any Bader charges are critic2's, on VASP's grid, and any moments are within the PAW spheres. The plane waves had a cutoff of 500 eV, with Gaussian smearing of 0.01 eV, and energies are taken to zero width. The k-mesh was 2×2×1, shifted off Γ. Each final structure was run with and without spin, unless it had closed shells and a gap of over 0.4 eV, and the lower state kept. HSE06 and PBEsol repeated the main sites as single points on r²SCAN's structures, at 500 and 500 eV. The structures were scaled by 1.001 for PBEsol, which brings the pure host to that functional's own volume. HSE06 began from r²SCAN's spin, at the one k-point (¼, ¼, ¼) and with a coarser grid for the orbitals, and its energies add r²SCAN's change from those to its own mesh and grid. There is no spin–orbit coupling, and no vibration or temperature. Neighbours are listed out to 2.30 Å, or to 1.22 times the nearest one's distance if that is more. The clean fault's and the perfect crystal's values are from smaller cells, with their own meshes and cutoffs. VASP's warning BRMIX is harmless where it comes from starting a charged cell with neutral atoms' densities.", "known_errors": "No segregation energy has been checked against a measurement. Wider or longer cells moved ten guests' energies by 0.003 eV (3%) on average, and at most by 0.019. A search with about three times the starts, and harder shakes, changed one of 32 cases drawn at random by over 0.01 eV: an interstitial H, by 0.08. None of those guests had a lone pair. Any checks and tests that are quoted were made in another program, our DFT code, on like cells. On 33 cases in semiconductors, the two programs' segregation energies differed on average by 0.005 eV (2%) in r²SCAN and 0.004 (2%) in HSE06, and at most by 0.04 of 1.5 eV.", "segregation_energy_on_the_site_nearest_the_fault's_middle_eV": {"r2SCAN": 0.082, "HSE06": 0.076, "PBEsol": 0.072}, "agreement": "The methods agree on the sign. They span 0.01, or 13% of their mean size.", "lowest_site_near_the_fault": {"height_ang": 4.09, "segregation_energy_eV": {"r2SCAN": 0.072, "HSE06": 0.077, "PBEsol": 0.074}}, "sites": [{"height_ang": -0.95, "segregation_energy_eV": {"r2SCAN": 0.082, "HSE06": 0.076, "PBEsol": 0.072}, "r2SCAN": {"without_the_guest": {"stacking": "cubic", "neighbours_ang": "3 C at 1.883, 1 C at 1.888"}, "neighbours_ang": "3 C at 2.136, 1 C at 2.141", "move_off_the_site_ang": 0.0, "bader_charge_e": 1.3, "gap_on_a_mesh_that_misses_the_band_edges_eV": 2.32}}, {"height_ang": 1.57, "segregation_energy_eV": {"r2SCAN": 0.078, "HSE06": 0.081, "PBEsol": 0.073}, "r2SCAN": {"without_the_guest": {"stacking": "hexagonal", "neighbours_ang": "3 C at 1.884, 1 C at 1.893"}, "neighbours_ang": "3 C at 2.138, 1 C at 2.143", "move_off_the_site_ang": 0.0, "bader_charge_e": 1.3, "gap_on_a_mesh_that_misses_the_band_edges_eV": 2.35}}, {"height_ang": -3.47, "segregation_energy_eV": {"r2SCAN": 0.078}, "r2SCAN": {"without_the_guest": {"stacking": "cubic", "neighbours_ang": "3 C at 1.882, 1 C at 1.888"}, "neighbours_ang": "4 C at 2.136", "move_off_the_site_ang": 0.02, "bader_charge_e": 1.4, "gap_on_a_mesh_that_misses_the_band_edges_eV": 2.34}}, {"height_ang": 4.09, "segregation_energy_eV": {"r2SCAN": 0.072, "HSE06": 0.077, "PBEsol": 0.074}, "r2SCAN": {"without_the_guest": {"stacking": "hexagonal", "neighbours_ang": "3 C at 1.884, 1 C at 1.893"}, "neighbours_ang": "4 C at 2.138", "move_off_the_site_ang": 0.02, "bader_charge_e": 1.4, "gap_on_a_mesh_that_misses_the_band_edges_eV": 2.26}}, {"height_ang": -13.54, "segregation_energy_eV": {"r2SCAN": 0.087}, "r2SCAN": {"without_the_guest": {"stacking": "cubic", "neighbours_ang": "3 C at 1.882, 1 C at 1.888"}, "neighbours_ang": "4 C at 2.135", "move_off_the_site_ang": 0.01, "bader_charge_e": 1.4, "gap_on_a_mesh_that_misses_the_band_edges_eV": 2.41}}, {"height_ang": 14.16, "role": "the reference", "stands_at_eV": 0.009, "r2SCAN": {"without_the_guest": {"stacking": "hexagonal", "neighbours_ang": "3 C at 1.885, 1 C at 1.894"}, "neighbours_ang": "3 C at 2.139, 1 C at 2.146", "move_off_the_site_ang": 0.0, "bader_charge_e": 1.3, "gap_on_a_mesh_that_misses_the_band_edges_eV": 2.64}}], "clean_fault_r2SCAN": {"energy_mJ_per_m2": 15.1, "expansion_along_the_normal_ang": 0.001, "volume_for_each_site_ang3": 10.32}, "perfect_crystal_r2SCAN": {"space_group": "P6_3mc (186)", "unstrained_cell_to_which_the_indices_refer": {"a_ang": 3.076, "b_ang": 3.076, "c_ang": 10.071, "alpha": 90.0, "beta": 90.0, "gamma": 120.0}, "bulk_modulus_at_fixed_shape_and_sites_GPa": 228, "unstrained_gap_on_its_own_denser_mesh_eV": 2.61}, "structures_r2SCAN": {"about": "The atoms are those nearest the guest, in Å from it, with z along the fault's normal.", "cell_ang": [[9.228, -5.328, 0.0], [0.0, 10.655, 0.0], [-1.538, -0.888, 30.214]], "at_a_height_of_-0.95_ang": ["Bi 0.000 0.000 0.000", "C -1.743 -1.007 -0.715", "C 0.001 2.013 -0.715", "C 1.743 -1.006 -0.715", "C 0.002 0.001 2.141", "Si -1.575 -2.725 0.003", "Si -3.147 -0.003 0.002", "Si -1.571 2.727 0.002", "Si 3.148 -0.003 0.002", "Si 1.577 -2.724 0.002", "Si 1.573 2.727 0.002", "Si 0.000 1.819 -2.588", "Si 1.576 -0.910 -2.587", "Si -1.576 -0.911 -2.587", "Si -1.574 0.910 2.592", "Si 0.001 -1.818 2.592", "Si 1.577 0.910 2.592"], "at_the_reference": ["Bi 0.000 0.000 0.000", "C 1.742 1.006 -0.727", "C 0.000 -2.012 -0.726", "C -1.742 1.006 -0.726", "C 0.001 0.000 2.146", "Si 1.580 2.721 -0.004", "Si 3.147 0.008 -0.004", "Si -1.566 -2.729 -0.004", "Si 1.567 -2.729 -0.004", "Si -3.147 0.008 -0.004", "Si -1.580 2.722 -0.004", "Si 0.001 -1.820 2.589", "Si -1.576 0.911 2.589", "Si 1.578 0.911 2.589", "Si 1.574 0.909 -2.598", "Si -0.001 -1.819 -2.597", "Si -1.576 0.909 -2.598"]}, "run_times": ["r²SCAN relaxation of the perfect crystal, in VASP (8 atoms): 614 s on 16 vCPUs (AMD EPYC).", "r²SCAN relaxation of a fault, with single points of it and of the perfect crystal, in VASP, 2 runs (24 to 40 atoms): 473 to 1,213 s each on 32 vCPUs (AMD EPYC).", "a search of a guest's sites and forms on the learned potential PET-MAD (288 atoms): 180 s on 16 vCPUs (AMD EPYC).", "r²SCAN runs of the wide cell without a guest, in VASP, 2 runs (288 atoms): 860 to 6,084 s each on 32 vCPUs (AMD EPYC).", "r²SCAN relaxation and single point of a guest at one site, in VASP, 6 runs (288 atoms): 3,986 to 6,535 s each on 32 vCPUs (AMD EPYC).", "HSE06 single points on r²SCAN's structures, in VASP, 4 runs (288 atoms): 1,935 to 2,946 s each on 32 vCPUs (AMD EPYC, Intel Xeon).", "PBEsol search for the perfect crystal's volume, in VASP (8 atoms): 41 s on 16 vCPUs (AMD EPYC).", "PBEsol single points on r²SCAN's structures, in VASP, 4 runs (288 atoms): 415 to 504 s each on 32 vCPUs (AMD EPYC)."]}